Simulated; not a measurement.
{"reaction": "RuCl4 + H2O → RuH(OH)Cl4", "what": "Oxidative addition in the gas: the metal inserts into the O–H bond of H2O.", "about": "One reaction of two uncharged molecules in the gas. The first is a precursor for atomic layer or chemical vapour deposition, a fragment of one or the product of its earlier exchanges, and the other a co-reactant, etchant, by-product or radical that it may meet. Such reactions run where doses overlap, and are only analogues of those on a surface. The reaction was listed by rule, so the same pair may react faster in another way, and its molecules may never have been made. Each is taken as a monomer, though some, such as BH3 and many of Al's, dimerise. Formulas show which atoms are joined, and no multiple bonds.", "method": {"program": "PySCF 2.15.1, in Gaussian basis sets with density fitting. Elements beyond Kr have scalar-relativistic core potentials, and lighter ones no relativity.", "search": "The learned potential OrbMol-v2 searched each molecule's shapes, conformers and spins. It sought the path from random guesses with the bonds half made, and by drawing the free molecules together, and followed each saddle down on both sides. Isomers of one complex are taken to interconvert freely.", "structures": "The lowest few forms of each molecule and the lowest path's saddles were relaxed in ωB97X-D3(BJ), in def2-TZVP with def2-SVP on C and H. So were that path's intermediates, and the reactants' complex and the deepest one where the potential binds them by over 34 kJ/mol, in one whole spin. That functional also gave the harmonic vibrations (by finite differences), the dipoles, the Mayer bond orders and the Hirshfeld charges, whose free atoms are spherical, spin-restricted Hartree–Fock ones. A structure that is marked as repeated is ωB97X-V's instead, as are its vibrations.", "energies": "Single points on those structures in def2-TZVPD, with no counterpoise correction. ωB97M-V is the main method, and each molecule has the spin that is lowest in it. Open shells are unrestricted, and so is a singlet saddle, pair's complex or molecule with a partly filled d shell, where ωB97X-D3(BJ) finds that lower. Those states were tested for stability only in that functional, from which the others start. The d⁰ molecules of Cr, Ru and Os were tested too, unless a doubt says otherwise, but are taken as open shells only where all four functionals prefer that by 8 kJ/mol or more, since exact exchange favours it. Other singlet molecules are restricted and untested. r²SCAN has no exact exchange, and usually puts barriers too low. Spin–orbit coupling is left out, but for the levels of free O, OH and halogen atoms, which are from separate first-order PBE0 runs in our DFT code.", "thermal_terms": "Ideal gases at 1 bar, of rigid rotors with unscaled harmonic vibrations, each in one conformer. The entropy of modes under about 100 cm⁻¹ is damped by Grimme's formula. All the methods share these terms.", "rates": "Transition-state theory from the free reactants over each saddle, with Eckart's tunnelling. That is in series with their meeting, as hard spheres 5 Å across, and with the products' parting, by detailed balance with such a meeting (or for a single product, with its falling apart at kT/h). They're forward rates, in the limit of high pressure, with any complex in a steady state. An error of 10 kJ/mol changes one eightfold at 300 °C. The shared entropies' error can be tenfold too, and isn't in the spread."}, "known_errors": ["Against measurements on small molecules, ωB97M-V missed three of our five marks. Its reaction enthalpies are off by 7 kJ/mol on average (8%) in 27 cases with no transition metal, which passed, and by 20 (24%) in 14 with one, which missed. Its 16 rates of abstraction are off threefold on average, which passed. Its 12 other rates are off twentyfold, and their changes between like cases by 106%, which missed. The worst are its only two of transition metals: Ti(NMe2)4 with NH3 is ten million times too slow, for no known reason, and Fe(CO)4 with H2, which changes spin, 20,000 times too fast. Its 20 activation energies are off by 7 kJ/mol (42%), which missed. In that order CCSD(T), which lacks that Ti case, is off by 6%, 16%, elevenfold, eightfold and 21%. Four more cases have no calculated rate. Nearly all the rates are of silanes and germanes, and none is of Mo, W, Ru, Rh or Ir, nor of an exchange between centres, a silylation, an addition to an oxo or a transfer of O.", "In 47 random cases with a rate, most of them small, a separate search from other random starts gave one over ten times higher in 1 (2%), by 300,000 times, and over ten times lower in 2.", "DFT refines only the potential's lowest saddle for a stage, unless that fails. "], "molecules": {"RuCl4": {"spin": "singlet", "other_spins_over_it_kJ_mol": {"quintet": {"ωB97M-V": 25.2, "PW6B95-D3(BJ)": 20.9, "PBE0-D3(BJ)": 6.1, "r²SCAN-D4": -11.8}, "triplet": {"ωB97M-V": 33.0, "PW6B95-D3(BJ)": 28.4, "PBE0-D3(BJ)": 22.0}}, "charges_e": ["Ru +0.51"], "dipole_D": 0.01, "symmetry_number": 12}, "H2O": {"spin": "singlet", "reacting_bonds": ["O–H 0.96 Å, order 1.00"], "dipole_D": 2.05, "symmetry_number": 2}, "RuH(OH)Cl4": {"repeated": "So it was repeated in ωB97X-V, which gave any structure and vibrations here. ", "spin": "triplet", "reacting_bonds": ["Ru–O 2.40 Å, order 0.24", "Ru–H 1.55 Å, order 0.89"], "charges_e": ["Ru +0.54"], "dipole_D": 1.95, "symmetry_number": 1}}, "the_parted_bond_in_the_product": "O–H 3.94 Å, order 0.03", "reaction_enthalpy_at_298_K_kJ_mol": {"ωB97M-V": 276.9, "PW6B95-D3(BJ)": 263.4, "PBE0-D3(BJ)": 242.8, "r²SCAN-D4": 200.8, "range": "76.1 kJ/mol, 31% of their mean size", "signs": "agree"}, "of_which_zero_point_kJ_mol": -6.8, "reaction_entropy_at_298_K_J_mol_K": -102.9, "ωB97M-V_reaction_free_energy_at_1_bar_kJ_mol": {"100 °C": 315.7, "200 °C": 326.1, "300 °C": 336.3, "400 °C": 346.3}, "paths": [{"whole_spin": "singlet", "tries": 240, "path": "None was found, which doesn't show that the reaction is slow.", "lowest_complexes_found": [{"what": "the reactants' complex", "enthalpy_over_the_free_reactants_at_298_K_kJ_mol": {"ωB97M-V": -57.7, "PW6B95-D3(BJ)": -51.4, "PBE0-D3(BJ)": -52.1, "r²SCAN-D4": -55.6, "range": "6.3 kJ/mol, 12% of their mean size", "signs": "agree"}, "entropy_at_298_K_J_mol_K": -134.4, "parting": ["O–H 0.97 Å, order 0.95"], "forming": ["Ru–O 2.23 Å, order 0.36", "Ru–H 2.67 Å, order 0.00"], "charge_on_the_first_reactants_atoms_e": -0.16}]}, {"whole_spin": "triplet", "tries": 192, "path": "The lowest found. A lower one may exist.", "stages": [{"saddle_between": "the reactants' complex and the product, by descents in DFT", "imaginary_mode_cm-1": "430i", "enthalpy_over_the_free_reactants_at_298_K_kJ_mol": {"ωB97M-V": 274.4, "PW6B95-D3(BJ)": 248.8, "PBE0-D3(BJ)": 233.4, "r²SCAN-D4": 170.5, "range": "103.9 kJ/mol, 45% of their mean size", "signs": "agree"}, "of_which_zero_point_kJ_mol": -3.4, "entropy_at_298_K_J_mol_K": -130.4, "parting": ["O–H 2.00 Å, order 0.00"], "forming": ["Ru–O 2.07 Å, order 0.73", "Ru–H 1.55 Å, order 0.83"], "other_bonds_between_the_two": ["Cl–O 2.52 Å, order 0.19"], "charge_on_the_first_reactants_atoms_e": 0.03, "spin_on_them": 2.39, "structure_Å": "Ru 0.00 0.00 0.00; Cl -0.80 1.89 0.83; Cl 1.96 0.96 -0.69; Cl -0.65 -1.12 1.79; Cl 0.50 -1.93 -1.03; O -0.27 0.84 -1.87; H 0.28 0.34 -2.50; H -1.41 -0.21 -0.61"}]}], "rates": {"whole_spin": "triplet", "caution": "The singlet path has no rate, and may lie lower, so the real rate may be far higher than the one given.", "°C": [100, 200, 300, 400], "log10_rate_constant_cm3_per_molecule_and_s": {"ωB97M-V": [-51.6, -43.2, -37.7, -33.8], "PW6B95-D3(BJ)": [-48.8, -40.9, -35.7, -32.0], "PBE0-D3(BJ)": [-46.1, -38.9, -34.1, -30.7], "r²SCAN-D4": [-39.9, -33.8, -29.7, -26.9], "range": [11.7, 9.4, 8.0, 6.9]}, "ωB97M-V_log10_chance_per_collision": [-42.3, -34.0, -28.5, -24.6], "ωB97M-V_limited_at_300_°C_by": "a saddle", "ωB97M-V_tunnelling_factor_at_the_highest_saddle": [1.0, 1.0, 1.0, 0.99]}, "doubts": ["A single product has to lose its energy in collisions, so at a reactor's low pressure the rate can be far lower, or the product may fall apart in another way.", "The singlet path has no rate, and may lie lower, so the real rate may be far higher than the one given.", "Some of these results are doubtful; see the notes after them."], "notes_on_the_results": {"doubts": ["RuCl4 is lower as a quintet in r²SCAN-D4 (12 kJ/mol), but every method's values are for the singlet.", "RuH(OH)Cl4 has an imaginary mode, of 70i cm⁻¹, which is counted as real. A lower structure may lie near.", "RuH(OH)Cl4 mixes spins (⟨S²⟩ is 3.02 in ωB97M-V, for 2), so one determinant describes it poorly, and nothing was projected out.", "In ωB97X-D3(BJ) RuH(OH)Cl4 has a singlet form at least 287 kJ/mol lower, in which a new Cl–H bond has formed and a ligand has left the Ru, so it may not last.", "The triplet saddle mixes spins (⟨S²⟩ is 2.53 in ωB97M-V, for 2), so one determinant describes it poorly, and nothing was projected out.", "The rate is the triplet path's, which the reactants in their lowest spins can reach only by a change of spin. That crossing wasn't calculated, and can make it far slower.", "The product's values are for its lowest isomer, whose new ligands are 176° apart. The path may end in a higher isomer that has them side by side, and no way between the two was sought."]}, "run_times": ["search over shapes, conformers and spins, with the learned potential OrbMol-v2, 3 runs (3 to 8 atoms): 13 to 57 s each on 4 vCPUs (AMD EPYC, Intel Xeon).", "ωB97X-D3(BJ) relaxations and vibrations, and single points in four functionals, in PySCF, 3 runs (5 to 8 atoms): 3,400 to 7,902 s each on 16 vCPUs (AMD EPYC, Intel Xeon).", "ωB97X-D3(BJ) relaxations and vibrations, and single points in four functionals, in PySCF (3 atoms): 18 s on 4 vCPUs (AMD EPYC).", "search for a reaction's path, with the learned potential OrbMol-v2, 4 runs (8 atoms): 106 to 284 s each on 16 vCPUs (AMD EPYC, Intel Xeon).", "ωB97X-D3(BJ) relaxation of a complex, its vibrations, and single points in four functionals, in PySCF (8 atoms): 669 s on 8 vCPUs (AMD EPYC).", "ωB97X-D3(BJ) saddle search and vibrations, and single points in four functionals, in PySCF (8 atoms): 3,077 s on 8 vCPUs (AMD EPYC).", "search for forms with the ligands in other places, with the learned potential OrbMol-v2 (8 atoms): 40 s on 4 vCPUs (AMD EPYC).", "ωB97X-V relaxations and vibrations, and single points in four functionals, in PySCF (8 atoms): 1,904 s on 32 vCPUs (AMD EPYC)."]}